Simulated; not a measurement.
{"formula": "K2Cu(SeO4)2", "space_group": "P-1", "property": "magnetic ground state among collinear orders", "method": {"name": "r²SCAN", "program": "dft", "known_error": "On insulators without a U in our tests, it told rightly whether a magnet has a net moment or is an antiferromagnet in 124 of 135, missed measured ordered moments by 0.4 μB on average, and gave an order to 9 of 22 that really have none. Its competing phases and elements may have used any of our builds. Put on one zero, their energies agreed within 0.13 meV per atom in nine of ten, but about one magnetic run in fifty ended in another state."}, "notes": ["The moments are spins alone, and a site's is that within a sphere whose radius is about 0.4 of its atom's shortest bond.", "A label such as O1 counts that element's sites, in the structure's order."], "caution": "Some of these results are doubtful; see the notes after them.", "values": {"magnetic_order": "ferromagnetic", "kind_of_order_is_decided_in_this_method": false, "net_moment_μB_per_formula_unit": 1.0, "magnetisation_T": 0.05, "site_moments_μB": {"Cu": 0.68, "O1": 0.06, "O3": 0.07}, "list_of_orders": [{"order": "spins opposed in all of the Cu–Cu pairs at 4.94 Å, all at 6.68 Å and none at 7.57 Å", "energy_meV_per_magnetic_atom": -0.1}, {"order": "spins opposed in all of the Cu–Cu pairs at 4.94 Å, none at 6.68 Å and all at 7.57 Å", "energy_meV_per_magnetic_atom": -0.1}, {"order": "spins opposed in all of the Cu–Cu pairs at 4.94 Å, all at 6.68 Å and all at 7.57 Å", "energy_meV_per_magnetic_atom": -0.1}, {"order": "spins opposed in all of the Cu–Cu pairs at 4.94 Å, none at 6.68 Å and none at 7.57 Å", "energy_meV_per_magnetic_atom": -0.1}, {"order": "parallel spins", "energy_meV_per_magnetic_atom": 0}]}, "structure": {"cell": {"a": 4.942, "b": 6.683, "c": 7.574, "alpha": 74.81, "beta": 86.51, "gamma": 74.44}, "sites": [["K", "2i", 0.2869, 0.3116, 0.3145], ["Cu", "1a", 0, 0, 0], ["Se", "2i", 0.4039, 0.2548, 0.7954], ["O", "2i", 0.2353, 0.1916, 0.9932], ["O", "2i", 0.2697, 0.504, 0.6859], ["O", "2i", 0.2691, 0.7553, 0.1473], ["O", "2i", 0.3925, 0.0885, 0.6749]], "relaxed_in": "r²SCAN", "starting_structure": "a guess, made by putting other elements into another crystal's structure, and relaxing or resizing it with learned potentials"}, "ground_state": {"method": "r²SCAN", "program": "dft", "energy_above_hull_meV_per_atom": 0}, "notes_on_the_results": {"notes": ["By their coarse meshes of k-points, the list's energies can be several meV off.", "The lowest orders that were compared lie within 1 meV per magnetic atom of each other, so in this method the crystal would order only below about 10 K, if at all, unless other pairs of spins couple more strongly.", "The magnetic order is undecided, since the lowest states are too close to rank with confidence. One of them has opposed spins and no net moment, and the values are for another.", "No state is clearly lower than this one, of those found from nine collinear starts. The list's distances and energies, per Cu, are from rougher runs with fewer k-points, on the structure relaxed from parallel spins. With the full k-points, and relaxed only where that promised a gain, the best other state lies 0.1 meV per Cu lower. That is so slight that parallel spins are shown by convention. The gap depends on the order: in r²SCAN and on the same k-points, another state, with opposed spins and no net moment, has a gap that is 0.13 eV wider. The list leaves out further states, from 0.0 up.", "Without a U, the gap in r²SCAN of a compound with moments on an open d shell can be several times too narrow."]}}